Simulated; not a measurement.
{"formula": "FrAgThS3", "space_group": "Cmcm", "property": "band gap", "method": {"name": "HSE06, without phonons or spin–orbit coupling, but for the values that name the coupling", "program": "dft", "known_error": "In our tests on 80 compounds of Cu or Ag, HSE06 missed the measured gap by 0.35 eV on average, and was usually too narrow."}, "notes": ["HSE06's band edges were sought on its k-mesh, at points where the ground state's bands lie at or near their edges, and where its own levels pointed to a narrower gap. So a place that symmetry doesn't fix is usually taken from those bands, and is only rough.", "The change that spin–orbit coupling makes to the gap is from HSE06 made self-consistent with it.", "Coordinates of k are in the reciprocal axes of the conventional cell.", "The remaining notes are on the crystal's structure and ground state.", "Nearly all the compounds of Fr from which the hull is built are copies of like elements' compounds, so a missing competing phase is likelier than usual."], "structure": {"cell": {"a": 4.213, "b": 15.404, "c": 10.75}, "sites": [["Fr", "4c", 0, 0.2587, 0.25], ["Ag", "4c", 0, 0.5423, 0.25], ["Th", "4a", 0, 0, 0], ["S", "4c", 0, 0.9454, 0.25], ["S", "8f", 0, 0.3828, 0.5426]], "relaxed_in": "r²SCAN+rVV10", "starting_structure": "a guess, made by putting other elements into another crystal's structure, with its cell estimated from like compounds, by learned potentials and a fit to DFT's volumes"}, "values": {"band_gap_eV": 3.29, "gap_type": "indirect", "valence_top_at": "near k = (0, 1, 0.33)", "conduction_bottom_at": "zone-boundary point k = (0, 1, 0)", "least_direct_gap_eV": 3.34, "least_direct_gap_at": "near k = (0, 0.92, 0.25)", "band_gap_with_spin_orbit_eV": 3.28, "least_direct_gap_with_spin_orbit_eV": 3.33}, "ground_state": {"method": "r²SCAN+rVV10", "program": "dft", "energy_above_hull_meV_per_atom": 0, "band_gap_eV": 2.76, "band_gap_with_spin_orbit_eV": 2.75, "magnetic_order": "none"}, "notes_on_the_results": {"notes": ["At their nearest, the two edges' k-points lie 0.19 Å⁻¹ apart."]}, "run_times": {"this_property": ["HSE06 single point with band energies (12 atoms, 48 k-points, bands at 3 k-points): 31 s on 32 vCPUs (Intel Xeon).", "HSE06 single point with band energies (12 atoms, 12 k-points, bands at 2 k-points): 11 s on 16 vCPUs (AMD EPYC).", "HSE06+SOC single point with band energies (12 atoms, 12 k-points, bands at 2 k-points): 9.1 min on 32 vCPUs (Intel Xeon).", "Together these used 5.2 vCPU-hours."]}}